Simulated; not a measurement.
{"formula": "Ra3Hf2Se7", "space_group": "I4/mmm", "property": "orbital make-up of the electronic states", "method": {"name": "r²SCAN+rVV10, with Löwdin's projections of the states", "program": "our DFT code", "known_error": "In our tests on 61 crystals, our DFT code and VASP agreed within 0.05 eV on a centre and 1 point on a share nine times in ten, but another choice of orbitals often changes a share by 10 to 60% of itself, and typically moves a centre by 0.1 eV, or by 0.3 for an early metal's d and 0.7 for a metal's p."}, "notes": ["Our DFT code projects the states on free atoms' orbitals, made orthogonal by Löwdin's method, and our own script averages over energy, so counts and shares are approximate.", "A shell's centre is the mean energy of the middle 80% of its filled states, over all its element's atoms, and its marks are the means around their 10% and 90% points. Its count includes its share of the bonds, so a formally empty shell has one too.", "Energies are from the valence-band top, and states are counted down to −17 eV. A shell may have gaps between its marks, so its centre is a mean and needn't be a level. Weight in a distant band can pull a mark far out, and the centre too.", "The shares of the highest filled and the lowest empty state are means over any states that are degenerate with them. Those within 0.3 eV can differ, since a flatter band nearby can outweigh that state.", "The rest of the states lies in shells that aren't named, such as most elements' outer s, or in no orbital, as between the atoms. Most metals' empty p shells aren't projected on, so their neighbours' counts and shares take in part of that weight.", "The empty d shell of Ra is projected on for the shares, and not for the counts.", "The d shell of Ra is wide enough to take in part of the neighbours' states, so its weight in the filled states can be too high.", "These states are calculated without spin–orbit coupling, which would split Hf 5d and Se 4p.", "The remaining notes are on the crystal's structure and ground state.", "Nearly all the compounds of Ra from which the hull is built are copies of like elements' compounds, so a missing competing phase is likelier than usual."], "caution": "The crystal's structure or ground state is in some doubt; see the notes after the results.", "structure": {"cell": {"a": 5.202, "c": 27.056}, "sites": [["Ra", "2a", 0, 0, 0], ["Ra", "4e", 0, 0, 0.1811], ["Hf", "4e", 0, 0, 0.4008], ["Se", "2b", 0, 0, 0.5], ["Se", "4e", 0, 0, 0.3035], ["Se", "8g", 0, 0.5, 0.095]], "relaxed_in": "r²SCAN+rVV10", "starting_structure": "a guess, made by putting other elements into another crystal's structure, with its cell estimated from like compounds, by learned potentials and a fit to DFT's volumes"}, "values": {"filled_shells": {"Hf 5d": {"electrons_per_atom": 2.8, "centre_eV": null, "lower_mark_eV": null, "upper_mark_eV": -1.6}, "Se 4p": {"electrons_per_atom": 5.0, "centre_eV": -2.12, "lower_mark_eV": -4.0, "upper_mark_eV": -0.6}}, "shares_within_0.3_eV_of_the_valence_band_top_percent": {"Se 4p": 93, "Ra 6d": 5, "Hf 5d": 1, "the rest": 2}, "shares_within_0.3_eV_of_the_conduction_band_bottom_percent": {"Hf 5d": 84, "Ra 6d": 6, "Se 4p": 6, "the rest": 4}, "shares_of_the_highest_filled_state_percent": {"Se 4p": 96, "Ra 6d": 3, "the rest": 2}, "shares_of_the_lowest_empty_state_percent": {"Hf 5d": 89, "Ra 6d": 8, "the rest": 3}}, "ground_state": {"method": "r²SCAN+rVV10", "program": "our DFT code", "energy_above_hull_meV_per_atom": 4, "magnetic_order": "none"}, "notes_on_the_results": {"notes": ["Part of Hf 5d lies far down, among the s bands, which pull its lower mark down to −11.2 eV, and can pull its centre too, which comes out at −3.71 eV, so neither is given as a value.", "The remaining notes are on the crystal's structure and ground state.", "At its size, the gap in r²SCAN+rVV10 is typically 20 to 40% too narrow, by our tests, and can be under half the real one."]}, "run_times": {"this_property": ["Our DFT code, r²SCAN+rVV10 single point with density of states, 2 runs (12 atoms, 6×6×6 k-mesh, 11×11×11 k-mesh for the density of states): 64 to 73 s each on 16 vCPUs (Intel Xeon).", "Of these, the runs added for the analysis of the shells (methods run: r²SCAN+rVV10) used 19 vCPU-minutes.", "Of these, the runs added for the analysis of the band edges (methods run: r²SCAN+rVV10) used 17 vCPU-minutes.", "A calculation may also rest on runs that weren't added for it."]}}